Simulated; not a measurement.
{"material": "amorphous As₃₂Se₆₈", "family": "chalcogenide glasses", "design": {"Ge": 0, "As": 32, "Sb": 0, "Si": 0, "Ga": 0, "chalcogens": {"Se": 100}}, "nominal_atomic_percent": {"As": 32, "Se": 68.0}, "method": "One small cell of this glass, which a learned potential quenched from the melt. r²SCAN-D3 in the DFT code relaxed the atoms without spin, in a cell whose volume the potential had set, and HSE06 was run on the result. A gap lies between a cell's highest filled and lowest empty levels at Γ. The gap without tail states leaves about four orbitals per hundred atoms out of each band. The formation energy is from the elements' crystals, with no correction. The quench is many orders of magnitude faster than any real melt's, and the glass has no hydrogen or pores, so a deposited film may be denser or lighter. This composition may crystallise or unmix when it is really melted. In tests r²SCAN-D3 lowered the potential's resting cells by 20 to 75 meV/atom, so the potential's structures are approximate.", "check_against_measurements": "None of these values has been checked against measurements.", "atoms_in_the_cell": {"As": 26, "Se": 56}, "shows_crystalline_order": false, "formation_energy_ev_per_atom": -0.006, "r2scan_gap_ev": 1.141, "r2scan_gap_without_tail_states_ev": 1.755, "hse06_gap_ev": 1.6, "hse06_gap_without_tail_states_ev": 2.307, "relaxation": {"converged": true, "steps": 49, "energy_change_ev": -3.678, "largest_force_left_ev_per_angstrom": 0.049}, "structure_from_the_learned_potential": {"cubic_cell_side_angstrom": 13.565, "positions_angstrom": {"As": [[7.321, 2.587, 9.833], [7.492, 11.491, 3.816], [0.113, 7.104, 3.753], [2.947, 6.139, 5.468], [12.871, 13.082, 11.56], [6.315, 10.844, 9.609], [2.701, 9.105, 6.858], [10.032, 0.715, 6.921], [2.729, 11.195, 4.122], [1.467, 11.808, 0.5], [8.944, 6.398, 0.414], [7.905, 9.197, 6.629], [11.963, 3.23, 5.145], [11.069, 7.535, 6.101], [5.618, 3.944, 4.453], [4.574, 12.1, 6.96], [1.95, 4.033, 4.469], [8.811, 2.479, 3.921], [7.977, 8.415, 11.22], [6.279, 0.665, 1.929], [10.722, 10.481, 10.988], [10.015, 9.16, 2.274], [2.073, 3.027, 12.534], [5.71, 5.296, 7.911], [5.872, 8.83, 0.047], [12.977, 9.328, 10.923]], "Se": [[6.623, 9.361, 4.561], [1.436, 12.676, 2.762], [12.871, 3.06, 10.557], [1.124, 7.773, 8.179], [1.022, 10.064, 5.435], [11.256, 11.763, 8.992], [6.699, 3.52, 6.585], [3.321, 5.01, 7.55], [2.693, 1.625, 10.668], [10.031, 0.21, 9.288], [3.028, 13.17, 5.474], [9.716, 8.083, 9.471], [10.195, 8.434, 13.501], [4.141, 1.863, 1.834], [10.605, 3.218, 0.832], [6.882, 1.031, 4.255], [2.915, 7.397, 0.73], [10.08, 9.71, 5.683], [3.717, 12.439, 13.249], [7.755, 2.321, 12.218], [4.223, 10.627, 11.958], [5.142, 6.329, 4.528], [6.049, 0.471, 9.906], [9.053, 6.21, 6.342], [4.109, 9.146, 1.739], [12.211, 10.2, 2.504], [0.773, 5.069, 2.637], [5.478, 4.126, 10.038], [0.307, 5.127, 10.044], [11.326, 6.603, 3.877], [3.029, 10.933, 8.423], [11.145, 11.981, 12.809], [7.167, 7.439, 1.673], [8.939, 11.28, 1.85], [4.671, 0.694, 8.044], [9.013, 5.948, 8.675], [0.352, 4.115, 6.266], [12.18, 13.264, 6.456], [5.542, 11.979, 2.476], [12.786, 1.0, 4.595], [10.804, 2.949, 7.238], [10.067, 2.735, 12.14], [2.245, 5.179, 11.388], [0.844, 11.243, 11.088], [12.979, 9.392, 8.509], [7.715, 11.389, 7.624], [0.096, 8.521, 1.766], [7.902, 5.996, 11.852], [4.607, 6.967, 12.71], [0.75, 1.594, 9.382], [9.663, 1.375, 1.913], [0.365, 0.318, 0.011], [7.549, 4.308, 3.025], [6.174, 8.423, 9.613], [4.395, 2.992, 13.346], [7.893, 11.153, 11.387]]}}, "structure_relaxed_by_dft": {"cubic_cell_side_angstrom": 13.565, "positions_angstrom": {"As": [[6.954, 2.552, 9.586], [7.681, 11.427, 4.381], [13.334, 6.561, 3.611], [2.759, 5.821, 4.912], [12.837, 0.102, 12.038], [6.595, 10.949, 9.605], [2.7, 8.824, 6.847], [9.727, 0.957, 6.743], [2.952, 11.208, 4.417], [1.54, 11.795, 0.824], [8.605, 6.837, 0.489], [8.251, 8.811, 6.941], [12.264, 2.701, 4.812], [10.882, 6.563, 5.764], [5.667, 3.701, 3.953], [4.67, 12.18, 7.364], [2.197, 3.653, 3.758], [9.137, 2.782, 3.486], [8.222, 8.257, 10.806], [6.611, 0.248, 1.673], [10.798, 11.03, 10.896], [10.008, 9.057, 2.454], [2.298, 3.255, 13.214], [5.44, 5.172, 7.351], [5.737, 9.783, 0.813], [13.159, 10.097, 10.835]], "Se": [[6.787, 9.309, 5.002], [1.586, 12.627, 3.076], [13.133, 4.264, 10.02], [1.008, 7.815, 8.253], [1.154, 9.953, 5.397], [11.502, 12.841, 9.44], [6.158, 3.121, 6.285], [3.023, 5.027, 7.175], [1.926, 1.739, 11.312], [9.442, 0.427, 9.072], [3.159, 13.18, 5.789], [9.918, 7.228, 9.346], [10.109, 8.651, 0.021], [4.351, 1.161, 1.745], [10.531, 3.861, 0.037], [7.497, 1.015, 3.797], [3.204, 7.421, 0.574], [10.383, 8.962, 5.777], [3.739, 12.156, 13.321], [7.648, 2.555, 11.881], [3.212, 10.416, 11.793], [4.992, 6.027, 4.143], [5.684, 0.631, 10.346], [8.756, 5.561, 6.197], [3.778, 9.159, 2.157], [12.289, 9.839, 2.754], [0.629, 4.726, 2.292], [5.338, 4.35, 9.642], [0.349, 5.768, 11.856], [10.963, 6.088, 3.385], [3.228, 10.537, 8.447], [11.312, 12.074, 13.006], [6.855, 7.91, 1.775], [9.299, 11.354, 2.538], [3.939, 0.4, 8.804], [9.314, 5.149, 8.471], [0.957, 2.689, 5.593], [11.174, 12.761, 5.985], [5.751, 11.853, 2.873], [11.586, 0.422, 4.04], [11.518, 2.562, 7.064], [10.015, 2.799, 11.611], [2.593, 5.281, 11.901], [0.784, 12.234, 10.739], [12.947, 9.501, 8.526], [8.597, 10.91, 8.015], [0.023, 8.129, 1.823], [7.544, 6.288, 11.982], [4.447, 8.438, 12.386], [1.551, 3.223, 9.524], [10.457, 2.044, 1.574], [0.544, 0.398, 0.545], [7.627, 4.488, 2.711], [6.237, 8.49, 9.493], [4.638, 3.041, 0.298], [7.458, 11.249, 11.705]]}}, "run_times": ["a learned potential's quench at 0.5 K/ps in LAMMPS, 4 melts to a run, 4 runs (400 atoms): 6,256 to 6,819 s each on 4 vCPUs (AMD EPYC).", "a learned potential's quench of 6 small cells in LAMMPS (81 atoms): 278 s on 4 vCPUs (AMD EPYC).", "r²SCAN-D3 relaxation, 6 runs (81 to 82 atoms): 177 to 1,015 s each on 16 vCPUs (AMD EPYC, Intel Xeon).", "r²SCAN-D3 single point, 6 runs (81 to 82 atoms): 8 to 16 s each on 16 vCPUs (AMD EPYC).", "HSE06 single point, 6 runs (81 to 82 atoms): 34 to 74 s each on 16 vCPUs (AMD EPYC, Intel Xeon)."]}